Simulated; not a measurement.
{"series": "Adsorption of the compounds MCl4 on hydroxylated wurtzite ZnO(10-10), with 3.0 terminal OH, 3.0 bridging OH and 3.0 H₂O per nm²", "what_changes": "the central atom M", "about": "These values are gathered from the members' own records, and the series may have further members that aren't given here. A pair of members is compared in the methods that have both. The methods disagree on it if two put it in opposite orders, each by more than any stated margin, and it's otherwise too close to tell if one is within that margin. Signs are counted likewise. A percentage is null where the mean size is within the margin. Agreement between methods doesn't show that they're right.", "quantities": [{"quantity": "adsorption energy, in eV", "methods_and_checks": ["Plane-wave PAW DFT, with one adsorbate in a periodic slab's cell. A learned potential proposed the poses, r²SCAN+rVV10 relaxed the best, and the other functionals took its lowest structure, which they relaxed again on metals and left as it was elsewhere, so another form may be lower in them. Each value is for the lowest structure found in which the adsorbate stays whole, counted from the clean slab and the free adsorbate, and is negative for binding. A member that reacted in every start, or in effect in its lowest structure, is missing. Reactions weren't searched for and no barrier was calculated, so a member with no remark on a lower product may be only metastable too. Members can also differ in their cell, as each one's coverage shows, and unlike surfaces in their slab's thickness and in how fully they're ended."], "members": [{"member": "SiCl4", "note": "0.7 per nm²; Si bonded to the surface's O at 1.75 Å, hydrogen-bonded, with 1 Si–Cl bond much stretched, with 1 O–H bond of the slab opened; the search also met a lower product of a reaction, at -1.76 eV in r²SCAN+rVV10; its class is unchecked against measurements; its own record has a doubt", "r²SCAN+rVV10": -0.87, "rev-vdW-DF2": -0.37, "RPBE-D3": -0.18, "HSE06-D3": -0.86, "ωB97M-V": -0.94}, {"member": "TiCl4", "note": "0.7 per nm²; Ti bonded to the surface's O at 1.69 Å, hydrogen-bonded, with 1 Ti–Cl bond much stretched, with 1 Zn–O and 2 O–H bonds of the slab opened; its class is unchecked against measurements; its own record has a doubt", "r²SCAN+rVV10": -2.02, "rev-vdW-DF2": -1.55, "RPBE-D3": -1.67, "HSE06-D3": -2.15, "ωB97M-V": -2.19}, {"member": "ZrCl4", "note": "0.7 per nm²; Zr bonded to the surface's O at 2.21 Å, hydrogen-bonded, with 1 O–H bond of the slab opened; its class is unchecked against measurements", "r²SCAN+rVV10": -2.32, "rev-vdW-DF2": -1.84, "RPBE-D3": -1.88, "HSE06-D3": -2.41, "ωB97M-V": -2.54}, {"member": "HfCl4", "note": "0.7 per nm²; Hf bonded to the surface's O at 2.08 Å, hydrogen-bonded, with 1 O–H bond of the slab opened; its class is unchecked against measurements", "r²SCAN+rVV10": -2.37, "rev-vdW-DF2": -1.7, "RPBE-D3": -1.7, "HSE06-D3": -2.34, "ωB97M-V": -2.52}], "agreement": {"margin": 0.05, "all methods": {"on_each_member's_sign": {"agree": 4, "disagree": 0}, "on_each_pair's_order": {"agree": 4, "disagree": 0, "too_close_to_tell": 2}}, "rev-vdW-DF2 against r²SCAN+rVV10": {"on_each_member's_sign": {"agree": 4, "disagree": 0}, "on_each_pair's_order": {"agree": 5, "disagree": 0, "too_close_to_tell": 1}, "mean_difference": 0.53, "mean_absolute_difference_as_percent_of_the_mean_size": 28.0, "mean_absolute_difference_in_changes_between_members_as_percent_of_their_mean_size": 12.9}, "RPBE-D3 against r²SCAN+rVV10": {"on_each_member's_sign": {"agree": 4, "disagree": 0}, "on_each_pair's_order": {"agree": 4, "disagree": 0, "too_close_to_tell": 2}, "mean_difference": 0.538, "mean_absolute_difference_as_percent_of_the_mean_size": 28.4, "mean_absolute_difference_in_changes_between_members_as_percent_of_their_mean_size": 26.0}, "HSE06-D3 against r²SCAN+rVV10": {"on_each_member's_sign": {"agree": 4, "disagree": 0}, "on_each_pair's_order": {"agree": 5, "disagree": 0, "too_close_to_tell": 1}, "mean_difference": -0.045, "mean_absolute_difference_as_percent_of_the_mean_size": 3.4, "mean_absolute_difference_in_changes_between_members_as_percent_of_their_mean_size": 12.1}, "ωB97M-V against r²SCAN+rVV10": {"on_each_member's_sign": {"agree": 4, "disagree": 0}, "on_each_pair's_order": {"agree": 5, "disagree": 0, "too_close_to_tell": 1}, "mean_difference": -0.152, "mean_absolute_difference_as_percent_of_the_mean_size": 8.0, "mean_absolute_difference_in_changes_between_members_as_percent_of_their_mean_size": 9.8}}}]}